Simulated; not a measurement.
{"property": "local vibrational modes of a defect", "host": "Hf₀.₅Zr₀.₅O₂ in hafnia's polar orthorhombic form, with Hf and Zr in alternate (001) planes", "formula": "HfZrO4", "defect": "an interstitial N", "symbol": "N_i", "charge": "+1", "space_group_of_the_host": "Pc", "series": ["Local modes of an interstitial atom in Hf₀.₅Zr₀.₅O₂ in hafnia's polar orthorhombic form, with Hf and Zr in alternate (001) planes", "Local modes of N_i in Hf₀.₅Zr₀.₅O₂ in hafnia's polar orthorhombic form, with Hf and Zr in alternate (001) planes, by charge", "Local modes of N_i(+1) across hosts"], "method": "Every value is calculated by DFT, and not measured, in the plane-wave PAW program VASP 6.6.1, and is in the meta-GGA r²SCAN unless it's under another method's name. The cell has 96 sites, on the lattice of r²SCAN in our DFT code, with one mean-value k-point, a cutoff of 500 eV and the PAW files Hf_sv_GW, N_GW_new, O_GW_new and Zr_sv_GW. Its charge has a uniform background, and its forces no correction for that. Each run began with a rough one in PBEsol, from neutral atoms, whose mismatch in charge can set off a BRMIX warning there. The form and spin that it starts from were the lowest at this charge in HSE06, in a search of many sites, shapes and spins in our DFT code, in which this charge is stable for some Fermi levels. That leaves out states whose carrier spreads into the host's bands. Such a search misses a lower form in about 4% of cases. r²SCAN relaxed that start, and moved the light atom (N#1) by ±0.02 Å along three axes. The other force constants began as the perfect supercell's in r²SCAN, with guessed springs for new bonds. Those that a local mode needs were then calculated, by further moves along it, until at least 95% of it lay along calculated moves. That analysis is by our own code. To compare methods, the screened hybrid HSE06 and the GGAs PBEsol and RPBE were each set to relax the defect in that cell, and to move it there along the highest of those modes, up to three (only the highest of a degenerate set), allowing for a small change in their shape. All keep that one lattice. Each method's own would change its values. There is no dispersion term, spin–orbit coupling, temperature or zero-point expansion of the lattice.", "lab_check": "For modes of heavier atoms, r²SCAN passed a check against 45 measured lines in semiconductors, with none in an oxide. It found no mode for one. Its harmonic values of the rest were 2.0% off on average and 9% at worst, and its changes between defects in one host were 8% off, with the right sign in 269 of the 270 that were over 3%. HSE06 was about 2% off, and PBEsol and RPBE 3 to 4% too low. Over both H and heavier atoms, 45 isotope shifts were 4.6% off. Most of the measured lines were read in abstracts, reviews and tables, and no mode in a gap of the host's bands was among them.", "known_error": "In 95 defects in oxides, nitrides and other crystals with wide gaps, a cell of about twice this size changed local modes by 0.5% on average and 2.6% at most, but for one that relaxed otherwise. A 2×2×2 k-mesh changed those of about 120 defects by 0.2% on average and 3% at most. Harder PAW files at 950 eV changed 115 defects' modes by 0.5% on average and 7% at most. Moving every atom changed three defects' by at most 0.2%. A mode near a band's edge can count as local in one cell and not in another, and one can be missed if it's weakly localised, above all in a gap, or if it lies mostly on a displaced neighbour. Under 1,000 cm⁻¹ HSE06's values, which come from its forces, are now and then rough. ", "definitions": "A local mode here lies outside the perfect crystal's phonon bands (over 1% above their top, or in a gap and 2.5% clear of them), and has at least 30% of its kinetic energy on the light atoms and their neighbours. The defect's other atoms may have modes of their own, which are given apart, and only where they were calculated and lie over 2% above the bands. The point group is that of the atoms within about 3 Å of the defect, to 0.05 Å. Modes that it makes degenerate are given as one, at their mean, since the cell's shape and its k-points can split them, and can lower the point group too. Wavenumbers are harmonic unless they're called anharmonic, and are for each element's commonest isotope. Whether a mode shows in infrared absorption or Raman scattering isn't calculated. A light atom's force constants and own wavenumbers are with every other atom held, along its three principal axes, and aren't lines of a spectrum. Its quartiles are those of the wavenumbers among which its kinetic energy along that axis is shared once all atoms move. Inside the host's bands these are rough, since they rest mostly on the perfect crystal's force constants, and are no sharp lines. A small v is a vacancy.", "structure_in_r²SCAN": {"shape": "One N lies between the sites, with 2 O at 1.40 to 1.51 Å, 1 Zr at 2.10 Å and 1 Hf at 2.17 Å. Of the host's other atoms, these have drawn together: O–Hf from 3.44 to 2.61 Å. Of the host's other atoms, these have drawn apart: Hf–O from 2.13 to 3.00 Å.", "point_group": "C1", "atoms_Å": {"N#1": "0.000 0.000 0.000", "O#2": "0.656 -0.410 1.170", "O#3": "-1.458 0.200 0.342", "Zr#4": "0.076 1.634 1.311", "Hf#5": "0.261 -1.399 -1.636"}, "largest_force_left_eV/Å": 0.005}, "electrons_in_r²SCAN": {"net_spin_μB": 0, "least_gap_within_one_spin_at_the_k_point_eV": 3.95, "energies_of_other_net_spins_above_it_unrelaxed_eV": {"2 μB": 3.75}}, "top_of_the_host's_phonon_bands_in_r²SCAN": "784 cm⁻¹, from the force constants of a perfect cell of 144 sites. Those lack the long-range field of the longest longitudinal optical waves, which may lie higher, or in a gap. Without that field a gap among the optical bands can also close, and a mode in it then isn't listed.", "local_modes": [{"r²SCAN_wavenumber_cm⁻¹": 1016, "degeneracy": 1, "lies": "30% above the host's phonon bands", "shares_of_its_kinetic_energy": {"N#1": 0.67, "O#2": 0.26, "O#3": 0.06}, "moves_for_a_longest_of_1": {"N#1": "0.04 -0.12 -0.99", "O#2": "0.17 -0.20 0.52", "O#3": "-0.22 -0.05 0.17"}, "changes_of_bonds_with_those_moves": {"N#1–O#2": 1.34, "N#1–O#3": 0.52, "N#1–Zr#4": 0.75, "N#1–Hf#5": -0.85}, "isotopes_in_r²SCAN": [{"change": "¹⁵N in place of ¹⁴N at N#1", "wavenumber_cm⁻¹": 994, "shift_cm⁻¹": -22.5}, {"change": "¹⁸O in place of ¹⁶O at O#2", "wavenumber_cm⁻¹": 1002, "shift_cm⁻¹": -13.9}], "by_method_cm⁻¹": {"r²SCAN": 1016, "HSE06": 1072, "PBEsol": 1003, "RPBE": 990}, "methods'_range_as_%_of_their_mean": 8.1}], "light_atoms_in_r²SCAN": [{"atom": "N#1", "neighbours_Å": {"O#2": 1.403, "O#3": 1.511, "Zr#4": 2.097, "Hf#5": 2.168}, "principal_axes": [{"axis": "0.06 -0.36 -0.93", "force_constant_eV/Å²": 41.1, "own_wavenumber_cm⁻¹": 893, "quartiles_cm⁻¹": [770, 1020, 1020]}, {"axis": "-0.02 -0.93 0.36", "force_constant_eV/Å²": 19.9, "own_wavenumber_cm⁻¹": 622, "quartiles_cm⁻¹": [360, 680, 770]}, {"axis": "1.00 0.00 0.06", "force_constant_eV/Å²": 13.8, "own_wavenumber_cm⁻¹": 518, "quartiles_cm⁻¹": [310, 500, 640]}]}], "bonds_by_method_Å": {"N#1–O#2": {"r²SCAN": 1.403, "HSE06": 1.391, "PBEsol": 1.403, "RPBE": 1.411}}, "host_crystal": {"primitive_cell_Å": ["0.0000 5.0511 0.0000", "-0.0077 0.0000 5.0781", "5.2654 0.0000 -0.0080"], "supercell_matrices": {"96 sites": [[0, 0, 2], [1, 2, 0], [-2, 0, 1]]}}, "run_times": ["r²SCAN relaxation, force constants and local modes, in VASP, in the small cell (97 atoms): 4,579 s on 16 vCPUs (AMD EPYC).", "HSE06 relaxation and displacements, in VASP, in the small cell (97 atoms): 5,444 s on 32 vCPUs (AMD EPYC).", "PBEsol relaxation and displacements, in VASP, in the small cell (97 atoms): 736 s on 16 vCPUs (Intel Xeon).", "RPBE relaxation and displacements, in VASP, in the small cell (97 atoms): 721 s on 16 vCPUs (AMD EPYC).", "r²SCAN single point at another spin, in VASP, in the small cell (97 atoms): 517 s on 16 vCPUs (Intel Xeon)."]}